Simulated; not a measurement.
{"material": "amorphous Si₆₅Sr₃₅ oxide", "family": "silicate, aluminate and oxynitride glasses", "design": {"Al": 0, "Mg": 0, "Sr": 35, "La": 0, "Y": 0, "Sc": 0, "Ta": 0, "Ti": 0, "nitrogen": 0}, "nominal_atomic_percent": {"Si": 24.53, "Sr": 13.21, "O": 62.26}, "method": "One small cell of this glass, which a learned potential quenched from the melt. r²SCAN in the DFT code relaxed the atoms without spin, in a cell whose volume the potential had set, and HSE06 was run on the result. A gap lies between a cell's highest filled and lowest empty levels at Γ, so tail and defect states count. The formation energy is from the elements' crystals and O₂ and N₂ molecules, with no correction. The quench is many orders of magnitude faster than any real melt's, and the glass has no hydrogen or pores, so a deposited film may be denser or lighter. This composition may crystallise or unmix when it is really melted.", "check_against_measurements": "None of these values has been checked against measurements.", "atoms_in_the_cell": {"O": 51, "Si": 20, "Sr": 11}, "shows_crystalline_order": false, "formation_energy_ev_per_atom": -3.064, "r2scan_gap_ev": 4.512, "hse06_gap_ev": 5.566, "relaxation": {"converged": true, "steps": 8, "energy_change_ev": -0.122, "largest_force_left_ev_per_angstrom": 0.031}, "structure_from_the_learned_potential": {"cubic_cell_side_angstrom": 10.733, "positions_angstrom": {"O": [[6.116, 9.531, 8.991], [4.478, 0.363, 5.101], [4.25, 3.379, 3.189], [8.951, 3.631, 5.633], [2.137, 1.299, 6.478], [8.866, 9.428, 7.936], [8.09, 6.038, 0.543], [5.122, 8.664, 0.528], [0.459, 4.051, 10.476], [3.362, 6.613, 9.632], [10.152, 7.568, 1.022], [9.479, 6.087, 6.342], [4.266, 4.417, 8.298], [2.343, 1.613, 2.96], [10.316, 10.09, 1.659], [6.029, 6.112, 9.398], [6.522, 9.325, 5.499], [7.872, 8.52, 10.678], [0.554, 10.431, 8.05], [4.585, 8.637, 3.85], [7.916, 1.606, 9.162], [3.685, 5.815, 4.092], [5.637, 5.613, 1.332], [2.835, 3.06, 0.886], [6.578, 3.361, 7.711], [10.593, 2.037, 4.172], [2.019, 3.734, 4.48], [4.57, 1.769, 7.348], [10.227, 1.659, 6.663], [1.361, 6.334, 5.854], [4.479, 3.799, 5.76], [6.269, 10.605, 3.199], [7.068, 3.929, 10.335], [6.807, 10.716, 0.596], [7.98, 7.938, 2.562], [9.074, 5.33, 3.71], [3.52, 9.939, 7.197], [1.277, 8.226, 2.865], [7.417, 1.985, 2.099], [9.147, 3.834, 8.778], [1.655, 8.791, 0.332], [4.758, 1.343, 1.603], [0.822, 2.374, 8.605], [0.52, 5.108, 8.086], [10.417, 9.269, 5.7], [0.201, 7.73, 7.83], [0.611, 3.47, 2.253], [1.848, 5.563, 1.346], [8.226, 1.108, 5.135], [4.656, 6.959, 7.378], [7.119, 5.729, 5.534]], "Si": [[10.31, 9.235, 7.275], [9.412, 2.118, 5.352], [5.439, 9.89, 4.419], [7.642, 3.16, 8.985], [0.56, 8.817, 1.552], [3.615, 2.316, 2.146], [0.023, 3.766, 8.903], [6.32, 0.87, 1.898], [4.499, 6.025, 8.668], [8.5, 7.547, 1.115], [0.228, 6.307, 6.944], [1.547, 4.043, 0.996], [3.636, 4.255, 4.431], [6.39, 9.323, 10.561], [6.575, 5.45, 0.066], [1.223, 2.629, 3.556], [8.588, 5.178, 5.251], [4.977, 3.382, 7.258], [3.658, 0.635, 6.513], [0.814, 1.207, 7.43]], "Sr": [[7.052, 7.613, 7.319], [3.178, 7.873, 5.686], [7.016, 0.405, 7.21], [8.747, 3.79, 1.807], [6.181, 6.629, 3.57], [0.703, 6.045, 3.568], [8.908, 9.892, 3.849], [9.245, 10.654, 10.192], [3.573, 9.096, 9.385], [3.552, 7.332, 1.748], [0.999, 6.684, 10.034]]}}, "structure_relaxed_by_dft": {"cubic_cell_side_angstrom": 10.733, "positions_angstrom": {"O": [[6.128, 9.536, 9.005], [4.486, 0.347, 5.084], [4.245, 3.379, 3.202], [8.952, 3.635, 5.763], [2.155, 1.293, 6.431], [8.909, 9.407, 7.936], [8.134, 6.039, 0.489], [5.126, 8.635, 0.538], [0.515, 4.051, 10.42], [3.351, 6.558, 9.714], [10.162, 7.581, 0.991], [9.5, 6.131, 6.33], [4.276, 4.411, 8.313], [2.303, 1.635, 2.98], [10.316, 10.108, 1.617], [6.012, 6.114, 9.428], [6.534, 9.311, 5.49], [7.865, 8.536, 10.696], [0.6, 10.426, 8.017], [4.594, 8.615, 3.85], [7.923, 1.603, 9.141], [3.73, 5.839, 4.087], [5.74, 5.555, 1.374], [2.83, 3.076, 0.911], [6.585, 3.365, 7.696], [10.559, 2.123, 4.19], [1.997, 3.797, 4.433], [4.582, 1.784, 7.313], [10.212, 1.567, 6.653], [1.37, 6.324, 5.82], [4.467, 3.851, 5.768], [6.281, 10.571, 3.189], [7.085, 3.915, 10.313], [6.775, 10.726, 0.602], [8.028, 7.886, 2.564], [8.982, 5.282, 3.777], [3.557, 9.965, 7.213], [1.28, 8.249, 2.817], [7.337, 2.004, 2.118], [9.169, 3.819, 8.758], [1.635, 8.8, 0.267], [4.702, 1.299, 1.644], [0.841, 2.371, 8.545], [0.544, 5.103, 8.05], [10.437, 9.266, 5.675], [0.27, 7.731, 7.811], [0.558, 3.459, 2.213], [1.801, 5.562, 1.372], [8.215, 1.14, 5.105], [4.605, 6.998, 7.449], [7.104, 5.72, 5.649]], "Si": [[10.351, 9.233, 7.245], [9.396, 2.131, 5.383], [5.45, 9.862, 4.407], [7.653, 3.148, 8.966], [0.569, 8.843, 1.504], [3.59, 2.316, 2.174], [0.048, 3.762, 8.857], [6.285, 0.856, 1.909], [4.478, 6.014, 8.71], [8.519, 7.544, 1.102], [0.259, 6.313, 6.923], [1.533, 4.049, 0.997], [3.628, 4.283, 4.424], [6.378, 9.317, 10.58], [6.613, 5.439, 0.064], [1.188, 2.672, 3.549], [8.562, 5.165, 5.338], [4.978, 3.398, 7.253], [3.679, 0.632, 6.491], [0.838, 1.191, 7.382]], "Sr": [[7.023, 7.624, 7.376], [3.165, 7.892, 5.689], [7.016, 0.383, 7.196], [8.653, 3.791, 1.878], [6.232, 6.613, 3.614], [0.582, 6.128, 3.556], [8.924, 9.904, 3.824], [9.25, 10.62, 10.161], [3.589, 9.083, 9.39], [3.567, 7.315, 1.769], [0.985, 6.673, 10.033]]}}, "run_times": ["a learned potential's quench at 7 K/ps in LAMMPS, 4 melts to a run, 4 runs (400 atoms): 4,954 to 5,038 s each on 4 vCPUs (AMD EPYC).", "a learned potential's quench of 6 small cells in LAMMPS (82 atoms): 241 s on 4 vCPUs (AMD EPYC).", "r²SCAN relaxation, 6 runs (80 to 82 atoms): 45 to 57 s each on 16 vCPUs (AMD EPYC).", "r²SCAN single point, 6 runs (80 to 82 atoms): 7 to 12 s each on 16 vCPUs (AMD EPYC).", "HSE06 single point, 6 runs (80 to 82 atoms): 20 to 24 s each on 16 vCPUs (AMD EPYC)."]}